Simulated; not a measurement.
{"material": "Pnma Ni₂Si(101) on R3m MoS₂(0001)", "family": "metals on semiconductors and insulators", "design": {"substrate": "MoS2 R3m", "film": "Ni2Si", "fit": 1}, "method": "One abrupt interface between two stoichiometric slabs in vacuum, at 0 K, with the film strained to the substrate. Indices are on the axes of each space group's standard setting. Each crystal was relaxed beforehand in r²SCAN+rVV10 in VASP. The learned potential PET-MAD ranked its faces and endings, and with D3 chose the arrangement, and but for magnetic metals and some other magnets set the film's thinning and inner displacements and each slab's far face, which DFT holds as they are. r²SCAN+rVV10 in our DFT code (PAW, 480 eV, dipole correction) relaxed up to 6 Å on each side of the interface, and the same atoms of each slab alone, for up to three pairs of endings. The values are those of the pair with the highest work of separation less the cost of its two cuts, which is the potential's less what the bare slabs gain in DFT. Band edges are those of the unstrained bulk crystals in HSE06, plus any spin–orbit shift from r²SCAN in VASP, lined up by the atoms' potentials in each slab's middle, and followed to the interface along any field there.", "check_against_measurements": {"summary": "The barriers were compared with published measurements on 249 pairs, whatever face was measured and with a pair's two barriers related by its measured gap, and were 0.45 eV off for electrons and 0.53 for holes (root mean square), with the largest misses on wide gaps. Their differences between two substrates under one metal beat predicting none, though for electrons only narrowly without the gaps of over 5 eV, but those between two metals on one substrate didn't: they were 0.44 eV off against 0.38, though 70% of those measured at 0.2 eV or more had the right sign. The works were compared with those of 62 pairs, mostly from liquid drops on ceramics or glass and then raised by 28% (the median by which the solid metals' calculated surface energies exceed their liquids' measured surface tensions), and were 0.76 J/m² too high on average, most of all on nitrides, SiC and diamond, and their differences were worse than predicting none (1.04 against 0.54 J/m²). The dipole is unchecked. Where two metals' barriers were calculated to differ by 0.65 eV or more, the measured difference was typically a third of that, so a ranking of metals is the calculation's, and may not hold in real contacts. The 25 electron barriers that were calculated at 0.6 eV or less, with 1.5 eV or more for holes, were 0.5 eV too low on average. About a fifth of the library was added after this comparison: most of its magnets, ordered alloys and semimetals, every crystal of over 24 atoms, and those with Pr, Nd or a noble gas. Eleven electron barriers with those metals, seven of them Cr's, were then 0.77 eV off, or 0.43 without Cr on BN, which was 2.2 eV too low. Three more were stopped unfinished.", "properties": {"electron barrier": {"bar": "missed, with an error in a change of substrate of 0.63 eV, against a bar of 0.40 and 1.31 for predicting no change", "least_change_taken_as_resolved": "0.65 eV"}, "hole barrier": {"bar": "missed, with an error in a change of substrate of 0.80 eV, against a bar of 0.40 and 1.71 for predicting no change", "least_change_taken_as_resolved": "0.8 eV"}}, "failed": {"a barrier's change between two metals on one substrate": "an error of 0.44 eV, against a bar of 0.40 and 0.38 for predicting no change", "work of separation": "an error in a change of 1.04 J/m², against a bar of 0.45 and 0.54 for predicting no change"}}, "known_limit": "Against measurements of liquid metals on crystals with a gap, this method's works of separation did worse than predicting no change. They are those of ideal, clean faces, and can be many times the measured ones, above all on diamond, SiC and nitrides. Our DFT code often warns that a k-mesh, which is shifted off Γ, lacks the crystal's symmetry. For 107 bulk crystals with that warning, the HSE06 gaps were within 0.1 eV of VASP's. Its effect on the slabs is untested.", "warnings": ["Nothing tests how far the two crystals would react in time, or whether this interface could be grown. Other faces, endings or oxygen contents can give very different values."], "substrate": {"formula": "MoS2", "space_group": "R3m", "lattice_lengths_A": [3.178, 3.178, 18.608], "face": "(0001)", "cells_in_the_ending": 1, "outer_planes_before_relaxing": "S, Mo at 1.6 Å", "on_the_relaxed_bare_face": "each element's outermost atom lies at a depth of 0.0 Å for S and 1.6 Å for Mo", "hse06_gap_eV": 1.41, "r2scan_rvv10_gap_without_spin_orbit_coupling_eV": 1.02, "spin_orbit_coupling_included": true, "bare_ionisation_energy_eV": 5.74, "bare_electron_affinity_eV": 4.33}, "film": {"formula": "Ni2Si", "space_group": "Pnma", "lattice_lengths_A": [4.913, 3.698, 6.996], "face": "(101)", "cells_in_the_ending": 1, "outer_planes_before_relaxing": "NiSi, Ni₂ at 0.5 Å, NiSi at 1.0 Å, NiSi at 2.1 Å", "on_the_relaxed_bare_face": "each element's outermost atom lies at a depth of 0.0 Å for Ni and 0.2 Å for Si", "note": "The lattice lengths are the unstrained crystal's, and the bare levels the strained film's.", "bare_work_function_eV": 4.95}, "fit": "3 cells of Ni₂Si(101) on 11 of MoS₂(0001), with [10-1] along [41-50], in 96.2 Å² and 240 atoms; the film is strained by +4.4% and −2.8% in the plane and −0.5% along its normal", "values": {"electron_barrier_eV": 0.57, "hole_barrier_eV": 0.84, "work_of_separation_J_per_m2": 1.12, "shortest_distance_across_A": 2.13, "interface_dipole_eV": 0.06}, "standard_errors": {}, "definitions": {"electron_barrier_eV": "The substrate's conduction edge less the Fermi level.", "hole_barrier_eV": "The Fermi level less the substrate's valence edge.", "work_of_separation_J_per_m2": "The energy to part the interface into two relaxed slabs, with the film still strained.", "shortest_distance_across_A": "The shortest distance between an atom of the substrate and one of the film.", "interface_dipole_eV": "How far joining raises the film's levels against the substrate's, from where a common vacuum level puts them."}, "search": ["the learned potential PET-MAD, with D3's dispersion, relaxed 48 placings of 3 pairs of endings, and has a work of separation of 1.39 J/m² for this one", "MoS₂ ends, before relaxing and in one cell of its face, in S, Mo at 1.6 Å", "Ni₂Si ends, before relaxing and in one cell of its face, in NiSi, Ni₂ at 0.5 Å, NiSi at 1.0 Å, NiSi at 2.1 Å"], "other_endings": ["in the same DFT with Ni₂Si ending in NiSi, Ni₂Si at 0.7 Å, Ni at 1.2 Å, NiSi at 2.2 Å, which ranks 0.25 J/m² behind: electron barrier 0.52 eV, hole barrier 0.89 eV, dipole +0.19 eV and work of separation 0.88 J/m², with a bare work function of 5.03 eV for Ni₂Si and Ni–S nearest across (its joined cell's furthest atom, of Ni, moved 0.81 Å)", "in the same DFT with Ni₂Si ending in Ni₂Si, NiSi at 0.8 Å, NiSi at 1.8 Å, Ni₂Si at 2.4 Å, which ranks 0.39 J/m² behind: electron barrier 0.53 eV, hole barrier 0.88 eV, dipole −0.10 eV and work of separation 0.91 J/m², with a bare work function of 4.75 eV for Ni₂Si and Ni–S nearest across (its joined cell's furthest atom, of Si, moved 0.48 Å)"], "bonding": "shortest distance across 2.13 Å (Ni–S, the film's atom first); contacts within 1.17 times their covalent radii and 0.7 Å of both atoms' shortest: Ni–S 9.4 per nm² at 2.13–2.50 Å, Si–S 2.1 per nm² at 2.48–2.51 Å", "structure": {"cell_A": [[-1.589, 8.256, 0.0], [-11.121, -2.752, 0.0], [0.0, 0.0, 48.0]], "symbols": "S Mo S S Mo S S Mo S S Mo S S Mo S S Mo S S Mo S S Mo S S Mo S S Mo S S Mo S S Mo S S Mo S S Mo S S Mo S S Mo S S Mo S S Mo S S Mo S S Mo S S Mo S S Mo S S Mo S S Mo S S Mo S S Mo S S Mo S S Mo S S Mo S S Mo S S Mo S S Mo S S Mo S S Mo S S Mo S S Mo S S Mo S S Mo S S Mo S S Mo S S Mo S S Mo S S Mo S S Mo S Ni Si Ni Ni Ni Si Si Ni Ni Ni Si Ni Ni Si Ni Ni Ni Si Si Ni Ni Ni Si Ni Ni Si Ni Ni Ni Si Si Ni Ni Ni Si Ni Ni Si Ni Ni Ni Si Si Ni Ni Ni Si Ni Ni Si Ni Ni Ni Si Si Ni Ni Ni Si Ni Ni Si Ni Ni Ni Si Si Ni Ni Ni Si Ni Ni Si Ni Ni Ni Si Si Ni Ni Ni Si Ni Ni Si Ni Ni Ni Si Si Ni Ni Ni Si Ni Ni Si Ni Ni Ni Si Si Ni Ni Ni Si Ni", "substrate_atoms": 132, "positions_from_the_learned_potential_A": [[-7.95, 0.93, 6.91], [-7.95, 2.76, 8.46], [-7.95, 0.93, 10.02], [-9.53, -0.0, 13.05], [-9.53, 1.83, 14.61], [-9.53, 0.0, 16.16], [-9.53, 1.83, 19.26], [-7.94, 0.92, 20.81], [-9.53, 1.83, 22.36], [-7.95, 0.9, 25.36], [-7.95, 2.75, 26.91], [-7.97, 0.89, 28.45], [-9.53, 3.68, 6.91], [-9.54, 5.51, 8.46], [-9.53, 3.68, 10.02], [-11.12, 2.75, 13.05], [-11.12, 4.59, 14.61], [-11.12, 2.75, 16.16], [-11.12, 4.59, 19.26], [-9.53, 3.67, 20.81], [-11.12, 4.59, 22.36], [-9.53, 3.65, 25.35], [-9.53, 5.5, 26.9], [-9.5, 3.7, 28.49], [-4.77, 0.93, 6.91], [-4.77, 2.76, 8.46], [-4.77, 0.93, 10.02], [-6.36, 0.0, 13.05], [-6.36, 1.83, 14.61], [-6.36, 0.0, 16.16], [-6.36, 1.83, 19.26], [-4.77, 0.92, 20.81], [-6.36, 1.83, 22.36], [-4.75, 0.91, 25.37], [-4.77, 2.75, 26.92], [-4.76, 0.93, 28.47], [-6.36, 3.68, 6.91], [-6.36, 5.51, 8.46], [-6.36, 3.68, 10.02], [-7.94, 2.75, 13.05], [-7.94, 4.59, 14.61], [-7.94, 2.75, 16.16], [-7.94, 4.59, 19.26], [-6.36, 3.67, 20.81], [-7.94, 4.59, 22.36], [-6.35, 3.66, 25.35], [-6.34, 5.47, 26.9], [-6.36, 3.62, 28.52], [-7.95, 6.43, 6.91], [-6.36, 0.01, 8.46], [-7.95, 6.43, 10.02], [-9.53, 5.5, 13.05], [-7.94, -0.92, 14.61], [-9.53, 5.5, 16.16], [-7.94, -0.92, 19.26], [-7.94, 6.42, 20.81], [-7.94, -0.92, 22.36], [-7.92, 6.41, 25.34], [-6.35, -0.01, 26.91], [-7.92, 6.4, 28.42], [-1.59, 0.93, 6.91], [-1.59, 2.76, 8.46], [-1.59, 0.93, 10.02], [-3.18, 0.0, 13.05], [-3.18, 1.83, 14.61], [-3.18, 0.0, 16.16], [-3.18, 1.83, 19.26], [-1.59, 0.92, 20.81], [-3.18, 1.83, 22.36], [-1.57, 0.93, 25.38], [-1.57, 2.76, 26.95], [-1.52, 0.91, 28.53], [-3.18, 3.68, 6.91], [-3.18, 5.51, 8.46], [-3.18, 3.68, 10.02], [-4.77, 2.75, 13.05], [-4.77, 4.59, 14.61], [-4.77, 2.75, 16.16], [-4.77, 4.59, 19.26], [-3.18, 3.67, 20.81], [-4.77, 4.59, 22.36], [-3.16, 3.65, 25.37], [-3.17, 5.47, 26.91], [-3.2, 3.66, 28.52], [-4.77, 6.43, 6.91], [-3.18, 0.01, 8.46], [-4.77, 6.43, 10.02], [-6.36, 5.5, 13.05], [-4.77, -0.92, 14.61], [-6.36, 5.5, 16.16], [-4.77, -0.92, 19.26], [-4.77, 6.42, 20.81], [-4.77, -0.92, 22.36], [-4.76, 6.42, 25.35], [-3.15, 0.01, 26.93], [-4.74, 6.41, 28.44], [-9.53, -1.83, 6.91], [-9.54, 0.01, 8.46], [-9.53, -1.82, 10.02], [-0.0, 0.0, 13.05], [-11.12, -0.92, 14.61], [-11.12, -2.75, 16.16], [-11.12, -0.92, 19.26], [-9.53, -1.83, 20.81], [-11.12, -0.92, 22.36], [-9.54, -1.85, 25.34], [-9.56, -0.02, 26.91], [-9.51, -1.86, 28.44], [-11.12, 0.93, 6.91], [-11.12, 2.76, 8.46], [-11.12, 0.93, 10.02], [-1.59, 2.75, 13.05], [-1.59, 4.59, 14.61], [-1.59, 2.75, 16.16], [-1.59, 4.59, 19.26], [-11.12, 0.92, 20.81], [-1.59, 4.59, 22.36], [-11.13, 0.91, 25.37], [-11.11, 2.73, 26.93], [-11.08, 0.93, 28.57], [-1.59, 6.43, 6.91], [-0.0, 0.01, 8.46], [-1.59, 6.43, 10.02], [-3.18, 5.5, 13.05], [-3.18, 7.34, 14.61], [-3.18, 5.5, 16.16], [-3.18, 7.34, 19.26], [-1.59, 6.42, 20.81], [-3.18, 7.34, 22.36], [-1.58, 6.4, 25.37], [-12.7, 5.48, 26.93], [-1.59, 6.36, 28.48], [-2.57, -0.09, 41.09], [-5.17, 3.17, 40.87], [-3.59, 4.81, 40.69], [-5.7, 6.22, 40.71], [-3.05, 2.38, 40.5], [-4.62, 0.38, 40.39], [-3.85, 6.66, 39.41], [-5.48, 4.52, 38.98], [-2.72, 0.66, 38.75], [-4.92, 1.98, 38.72], [-3.35, 3.71, 38.56], [-5.83, 6.84, 38.22], [-3.73, 5.62, 37.33], [-4.65, 0.45, 37.04], [-3.08, 2.17, 36.84], [-5.26, 3.55, 36.77], [-2.53, -0.3, 36.47], [-5.71, 5.82, 36.18], [-3.38, 3.96, 35.43], [-4.97, 1.79, 35.14], [-3.84, 6.15, 34.81], [-4.42, -0.66, 34.77], [-2.84, 1.1, 34.58], [-5.34, 4.06, 34.23], [-3.15, 2.99, 33.31], [-5.72, 6.0, 33.13], [-2.55, -0.48, 32.94], [-4.68, 0.95, 32.9], [-3.56, 5.26, 32.54], [-5.13, 3.13, 32.12], [-2.82, 1.35, 31.5], [-4.46, -0.88, 31.31], [-3.31, 3.62, 30.7], [-5.52, 5.0, 30.92], [-3.94, 6.67, 30.82], [-4.82, 1.46, 30.52], [-6.27, -1.01, 41.09], [-8.88, 2.25, 40.87], [-7.29, 3.89, 40.69], [-9.4, 5.31, 40.71], [-6.75, 1.46, 40.5], [-8.33, -0.53, 40.39], [-7.56, 5.75, 39.41], [-9.19, 3.6, 38.98], [-6.43, -0.26, 38.75], [-8.63, 1.06, 38.72], [-7.05, 2.79, 38.56], [-9.54, 5.93, 38.22], [-7.44, 4.7, 37.33], [-8.36, -0.47, 37.04], [-6.79, 1.26, 36.84], [-8.97, 2.63, 36.77], [-6.23, -1.22, 36.47], [-9.42, 4.9, 36.18], [-7.09, 3.02, 35.42], [-8.67, 0.88, 35.14], [-7.53, 5.22, 34.84], [-8.13, -1.59, 34.76], [-6.55, 0.18, 34.57], [-9.06, 3.16, 34.24], [-6.89, 2.06, 33.29], [-9.47, 5.08, 33.08], [-6.28, -1.45, 32.98], [-8.4, 0.05, 32.87], [-7.38, 4.33, 32.58], [-8.87, 2.31, 32.08], [-6.49, 0.3, 31.52], [-8.17, -1.74, 31.25], [-6.92, 2.86, 30.68], [-9.25, 4.08, 30.68], [-7.66, 5.78, 30.79], [-8.39, 0.71, 30.52], [-9.98, -1.92, 41.09], [-1.47, 4.09, 40.87], [-11.0, 2.97, 40.69], [-1.99, 7.14, 40.71], [-10.46, 0.54, 40.5], [-0.91, 1.3, 40.39], [-11.27, 4.83, 39.41], [-1.78, 5.44, 38.98], [-10.14, -1.18, 38.75], [-1.22, 2.89, 38.72], [-10.76, 1.88, 38.56], [-2.13, 7.76, 38.22], [-11.14, 3.78, 37.33], [-0.95, 1.37, 37.04], [-10.5, 0.34, 36.84], [-1.55, 4.47, 36.77], [-9.94, -2.13, 36.47], [-2.0, 6.74, 36.18], [-10.8, 2.12, 35.43], [-1.26, 2.71, 35.12], [-11.25, 4.32, 34.81], [-0.71, 0.25, 34.75], [-10.26, -0.73, 34.6], [-1.64, 5.02, 34.23], [-10.6, 1.13, 33.33], [-2.01, 6.95, 33.04], [-10.0, -2.3, 32.95], [-0.97, 1.89, 32.83], [-11.02, 3.39, 32.52], [-1.45, 4.1, 32.06], [-10.22, -0.54, 31.45], [-0.81, 0.09, 31.18], [-10.72, 1.66, 30.73], [-1.75, 5.99, 30.68], [-11.35, 4.93, 30.88], [-1.09, 2.42, 30.31]], "relaxed_positions_A": [[-7.95, 0.93, 6.91], [-7.95, 2.76, 8.46], [-7.95, 0.93, 10.02], [-9.53, 0.0, 13.05], [-9.53, 1.83, 14.61], [-9.53, 0.0, 16.16], [-9.53, 1.83, 19.26], [-7.94, 0.92, 20.81], [-9.53, 1.83, 22.36], [-7.96, 0.9, 25.39], [-7.95, 2.75, 26.93], [-8.0, 0.9, 28.5], [-9.53, 3.68, 6.91], [-9.54, 5.51, 8.46], [-9.53, 3.68, 10.02], [-11.12, 2.75, 13.05], [-11.12, 4.59, 14.61], [-11.12, 2.75, 16.16], [-11.12, 4.59, 19.26], [-9.53, 3.67, 20.81], [-11.12, 4.59, 22.36], [-9.53, 3.67, 25.38], [-9.54, 5.5, 26.92], [-9.51, 3.7, 28.53], [-4.77, 0.93, 6.91], [-4.77, 2.76, 8.46], [-4.77, 0.93, 10.02], [-6.36, 0.0, 13.05], [-6.36, 1.83, 14.61], [-6.36, 0.0, 16.16], [-6.36, 1.83, 19.26], [-4.77, 0.92, 20.81], [-6.36, 1.83, 22.36], [-4.76, 0.92, 25.42], [-4.78, 2.78, 26.95], [-4.78, 0.96, 28.51], [-6.36, 3.68, 6.91], [-6.36, 5.51, 8.46], [-6.36, 3.68, 10.02], [-7.94, 2.75, 13.05], [-7.94, 4.59, 14.61], [-7.94, 2.75, 16.16], [-7.94, 4.59, 19.26], [-6.36, 3.67, 20.81], [-7.94, 4.59, 22.36], [-6.36, 3.67, 25.38], [-6.35, 5.47, 26.94], [-6.39, 3.61, 28.57], [-7.95, 6.43, 6.91], [-6.36, 0.01, 8.46], [-7.95, 6.43, 10.02], [-9.53, 5.5, 13.05], [-7.94, -0.92, 14.61], [-9.53, 5.5, 16.16], [-7.94, -0.92, 19.26], [-7.94, 6.42, 20.81], [-7.94, -0.92, 22.36], [-7.93, 6.42, 25.39], [-6.37, 0.0, 26.96], [-7.94, 6.4, 28.46], [-1.59, 0.93, 6.91], [-1.59, 2.76, 8.46], [-1.59, 0.93, 10.02], [-3.18, 0.0, 13.05], [-3.18, 1.83, 14.61], [-3.18, 0.0, 16.16], [-3.18, 1.83, 19.26], [-1.59, 0.92, 20.81], [-3.18, 1.83, 22.36], [-1.59, 0.93, 25.42], [-1.6, 2.78, 26.97], [-1.54, 0.94, 28.56], [-3.18, 3.68, 6.91], [-3.18, 5.51, 8.46], [-3.18, 3.68, 10.02], [-4.77, 2.75, 13.05], [-4.77, 4.59, 14.61], [-4.77, 2.75, 16.16], [-4.77, 4.59, 19.26], [-3.18, 3.67, 20.81], [-4.77, 4.59, 22.36], [-3.18, 3.65, 25.38], [-3.17, 5.48, 26.91], [-3.21, 3.68, 28.56], [-4.77, 6.43, 6.91], [-3.18, 0.01, 8.46], [-4.77, 6.43, 10.02], [-6.36, 5.5, 13.05], [-4.77, -0.92, 14.61], [-6.36, 5.5, 16.16], [-4.77, -0.92, 19.26], [-4.77, 6.42, 20.81], [-4.77, -0.92, 22.36], [-4.77, 6.44, 25.4], [-3.16, 0.02, 26.98], [-4.71, 6.41, 28.47], [-9.53, -1.83, 6.91], [-9.54, 0.01, 8.46], [-9.53, -1.82, 10.02], [0.0, 0.0, 13.05], [-11.12, -0.92, 14.61], [-11.12, -2.75, 16.16], [-11.12, -0.92, 19.26], [-9.53, -1.83, 20.81], [-11.12, -0.92, 22.36], [-9.56, -1.85, 25.38], [-9.57, -0.01, 26.93], [-9.54, -1.85, 28.47], [-11.12, 0.93, 6.91], [-11.12, 2.76, 8.46], [-11.12, 0.93, 10.02], [-1.59, 2.75, 13.05], [-1.59, 4.59, 14.61], [-1.59, 2.75, 16.16], [-1.59, 4.59, 19.26], [-11.12, 0.92, 20.81], [-1.59, 4.59, 22.36], [-11.14, 0.93, 25.4], [-11.1, 2.76, 26.94], [-11.1, 0.96, 28.59], [-1.59, 6.43, 6.91], [-0.0, 0.01, 8.46], [-1.59, 6.43, 10.02], [-3.18, 5.5, 13.05], [-3.18, 7.34, 14.61], [-3.18, 5.5, 16.16], [-3.18, 7.34, 19.26], [-1.59, 6.42, 20.81], [-3.18, 7.34, 22.36], [-1.58, 6.41, 25.38], [-12.72, 5.48, 26.96], [-1.59, 6.35, 28.51], [-2.59, -0.07, 41.21], [-5.19, 3.19, 40.99], [-3.61, 4.82, 40.81], [-5.72, 6.24, 40.83], [-3.07, 2.4, 40.62], [-4.64, 0.4, 40.51], [-3.87, 6.68, 39.53], [-5.5, 4.54, 39.1], [-2.74, 0.67, 38.87], [-4.94, 2.0, 38.84], [-3.37, 3.73, 38.68], [-5.85, 6.86, 38.34], [-3.75, 5.64, 37.45], [-4.67, 0.47, 37.15], [-3.1, 2.19, 36.96], [-5.28, 3.57, 36.89], [-2.55, -0.28, 36.59], [-5.73, 5.84, 36.3], [-3.39, 3.93, 35.51], [-4.97, 1.78, 35.26], [-3.85, 6.12, 34.92], [-4.42, -0.67, 34.87], [-2.85, 1.1, 34.66], [-5.35, 4.05, 34.31], [-3.15, 3.01, 33.39], [-5.72, 5.99, 33.24], [-2.55, -0.47, 33.03], [-4.68, 0.97, 32.98], [-3.54, 5.3, 32.58], [-5.13, 3.14, 32.17], [-2.81, 1.33, 31.58], [-4.43, -0.89, 31.42], [-3.3, 3.58, 30.76], [-5.51, 5.03, 31.02], [-3.93, 6.7, 30.84], [-4.81, 1.44, 30.58], [-6.29, -0.99, 41.21], [-8.9, 2.27, 40.99], [-7.31, 3.91, 40.81], [-9.42, 5.33, 40.83], [-6.77, 1.48, 40.62], [-8.35, -0.52, 40.51], [-7.58, 5.76, 39.53], [-9.21, 3.62, 39.1], [-6.45, -0.24, 38.87], [-8.65, 1.08, 38.84], [-7.07, 2.81, 38.68], [-9.56, 5.95, 38.34], [-7.46, 4.72, 37.45], [-8.38, -0.45, 37.15], [-6.81, 1.28, 36.96], [-8.99, 2.65, 36.89], [-6.25, -1.2, 36.59], [-9.44, 4.92, 36.3], [-7.1, 2.99, 35.49], [-8.68, 0.86, 35.26], [-7.55, 5.19, 34.95], [-8.14, -1.57, 34.88], [-6.55, 0.2, 34.66], [-9.07, 3.13, 34.3], [-6.87, 2.1, 33.37], [-9.47, 5.09, 33.26], [-6.26, -1.42, 33.1], [-8.36, 0.11, 32.95], [-7.4, 4.36, 32.63], [-8.84, 2.34, 32.12], [-6.47, 0.27, 31.56], [-8.11, -1.75, 31.43], [-6.92, 2.85, 30.75], [-9.27, 4.1, 30.71], [-7.64, 5.81, 30.85], [-8.39, 0.7, 30.58], [-10.0, -1.91, 41.21], [-1.49, 4.1, 40.99], [-11.02, 2.99, 40.81], [-2.01, 7.16, 40.83], [-10.48, 0.56, 40.62], [-0.93, 1.32, 40.51], [-11.29, 4.85, 39.53], [-1.8, 5.46, 39.1], [-10.16, -1.16, 38.87], [-1.23, 2.91, 38.84], [-10.78, 1.89, 38.68], [-2.15, 7.78, 38.34], [-11.16, 3.8, 37.45], [-0.97, 1.39, 37.15], [-10.52, 0.36, 36.96], [-1.57, 4.49, 36.89], [-9.96, -2.12, 36.59], [-2.02, 6.75, 36.3], [-10.81, 2.08, 35.49], [-1.27, 2.69, 35.24], [-11.26, 4.28, 34.92], [-0.72, 0.25, 34.86], [-10.27, -0.71, 34.66], [-1.64, 4.99, 34.3], [-10.58, 1.17, 33.36], [-2.01, 6.95, 33.2], [-9.99, -2.3, 33.07], [-0.95, 1.94, 32.9], [-11.03, 3.43, 32.56], [-1.45, 4.13, 32.11], [-10.17, -0.56, 31.52], [-0.8, 0.06, 31.33], [-10.71, 1.62, 30.77], [-1.74, 6.01, 30.74], [-11.34, 5.0, 30.93], [-1.07, 2.38, 30.4]], "largest_force_eV_per_A": 0.088}, "run_times": ["structure search with the learned potential PET-MAD and D3 (240 atoms): 575 s on 16 vCPUs (AMD EPYC).", "r²SCAN+rVV10 potentials and edges of a bulk crystal in our DFT code (3 atoms): 9 s on 16 vCPUs (AMD EPYC).", "HSE06 band edges of a bulk crystal in our DFT code (3 atoms): 17 s on 16 vCPUs (AMD EPYC).", "r²SCAN+rVV10 relaxation of a slab in our DFT code, 7 runs (108 to 240 atoms): 56 to 2,045 s each on 16 vCPUs (AMD EPYC, Intel Xeon).", "r²SCAN+rVV10 single point of a slab in our DFT code, 3 runs (240 atoms): 421 to 537 s each on 60 vCPUs (AMD EPYC).", "r²SCAN+rVV10 single point of a slab in our DFT code, 4 runs (108 to 132 atoms): 146 to 203 s each on 16 vCPUs (AMD EPYC)."]}